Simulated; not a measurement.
{"formula": "Sc3Ag4Ge4", "space_group": "Immm", "property": "Bader charges", "method": {"name": "r²SCAN, with Bader's analysis of the density", "program": "our DFT code", "known_error": "In our tests on over 100 crystals, our DFT code's and VASP's mean charges of an element differed by 0.01 e in the median, and by about 0.3 e at most, in perchlorates, where our DFT code's match a calculation with all the electrons."}, "notes": ["Sites are numbered by element in the order of the structure's list, and are given only where an element's atoms differ by 0.05 e or more.", "A Bader charge is not an oxidation state: in a salt it's usually smaller, and in an alloy it also counts how the atoms share the space.", "Our own script averages the atoms' charges, and gives any maximum of the density on a bond between two like atoms of a non-metal or metalloid to those atoms.", "Electrons between the atoms, as in an electride, count as an atom's unless the density has a maximum there."], "values": {"mean_charges_e": {"Sc": 1.58, "Ag": -0.42, "Ge": -0.77}, "charges_of_unlike_sites_e": {"Ge1": -1.05, "Ge2": -0.49}, "mean_basin_volumes_Å3": {"Sc": 12.5, "Ag": 19.5, "Ge": 22.1}}, "structure": {"cell": {"a": 4.158, "b": 7.061, "c": 13.893}, "sites": [["Sc", "2a", 0, 0, 0], ["Sc", "4j", 0.5, 0, 0.3772], ["Ag", "8l", 0, 0.2993, 0.3289], ["Ge", "4h", 0, 0.1815, 0.5], ["Ge", "4i", 0, 0, 0.2163]], "relaxed_in": "r²SCAN", "starting_structure": "a guess, made by putting other elements into another crystal's structure, and relaxing or resizing it with learned potentials"}, "ground_state": {"method": "r²SCAN", "program": "our DFT code", "energy_above_hull_meV_per_atom": 93, "magnetic_order": "none"}, "run_times": {"this_property": ["Our DFT code, r²SCAN single point with Bader charges (11 atoms, 432 k-points): 35 s on 4 vCPUs (Intel Xeon)."]}}